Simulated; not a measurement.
{"formula": "LaCrSi2", "space_group": "Cmcm", "property": "plasma frequency and Fermi velocity", "method": {"name": "r²SCAN", "program": "The DFT code and BoltzTraP2 26.3.1", "known_error": "In our tests on 28 metals, its plasma frequencies missed the measured ones by 13% in the median and were mostly too high, most of all in the magnets Fe and FeSn, at 1.7 and 2.6 times the measured."}, "notes": ["BoltzTraP2 interpolated the bands from 2112 irreducible k-points. The sums over the Fermi surface are at 300 K, without spin–orbit coupling. The plasma frequency is Drude's, unscreened. All electrons are taken to have one mean free path λ, which isn't calculated. Correlations that make electrons heavier are left out.", "These are the figures of the magnetic order that is given, and can change much with that order.", "The remaining notes are on the crystal's structure and ground state.", "r²SCAN can give a metal moments that are too large, or that the real one lacks, and can choose the wrong order."], "structure": {"cell": {"a": 4.288, "b": 17.66, "c": 4.175}, "sites": [["La", "4c", 0, 0.1001, 0.25], ["Cr", "4c", 0, 0.7506, 0.25], ["Si", "4c", 0, 0.3294, 0.25], ["Si", "4c", 0, 0.4664, 0.25]], "relaxed_in": "r²SCAN", "starting_structure": "a guess, made by putting other elements into another crystal's structure, and relaxing or resizing it with learned potentials"}, "values": {"plasma_frequency_eV": 2.17, "rms_fermi_velocity_1e5_m_per_s": 3.08, "resistivity_times_mean_free_path_1e-16_ohm_m2": 35.2, "lowest_plasma_frequency_eV": 1.49, "highest_plasma_frequency_eV": 2.82, "resistivity_times_mean_free_path_along_best_axis_1e-16_ohm_m2": 22.2, "resistivity_times_mean_free_path_along_worst_axis_1e-16_ohm_m2": 70.4}, "ground_state": {"method": "r²SCAN", "program": "dft", "energy_above_hull_meV_per_atom": 0, "magnetic_order": "antiferromagnetic"}, "notes_on_the_results": {"notes": ["The plasma frequency is 2.82 eV along c, 1.99 along a and 1.49 along b, with a root mean square of 2.17. On their own k-mesh, these sums have 0.38 states per eV and atom at the Fermi level.", "The resistivity times λ is 22.2 × 10⁻¹⁶ Ω m² along c, 38.3 along a and 70.4 along b, with a harmonic mean of 35.2."]}, "run_times": {"this_property": ["r²SCAN single point with band energies, 13 runs (16 atoms, 288 k-points, spin-polarised): from 26 s (bands at 140 k-points) to 71 s (bands at 528 k-points) on 16 vCPUs (AMD EPYC), summing to 11 min.", "BoltzTraP2, band interpolation and Boltzmann transport, 5 runs (16 atoms, 16 bands): from 4 s (328 irreducible k-points) to 36 s (2,112 irreducible k-points) on 4 vCPUs (AMD EPYC), summing to 57 s.", "Together these used 3.0 vCPU-hours."]}}